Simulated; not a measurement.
{"series": "Ordered monolayers: R = undecyl; R–SH → RS* + H*", "what_changes": "the face", "about": "These values are gathered from the members' own records, and the series may have further members that aren't given here. A pair of members is compared in the methods that have both. The methods disagree on it if two put it in opposite orders, each by more than any stated margin, and it's otherwise too close to tell if one is within that margin. Signs are counted likewise. A percentage is null where the mean size is within the margin. Agreement between methods doesn't show that they're right.", "quantities": [{"quantity": "the energy of the equation, per molecule, in eV", "methods_and_checks": ["Plane-wave PAW DFT in VASP 6.6.1, at 0 K with no vibrations. rev-vdW-DF2 relaxed the structures, and r²SCAN+rVV10, optB88-vdW and BEEF-vdW are single points on those. Each member's value is that of its density nearest to close packing, of up to three, leaving out any so crowded that a sparser layer is over 0.1 eV lower per molecule and lower even per area, and if possible any with an unbound molecule. Its note gives that density, which also moves its values. These calculations missed our marks against measured monolayers, as their changes of work function are off by 69 to 87%, mostly too negative, and their energies are unchecked. A second, harder search of 55 random layers found a packing over 0.1 eV lower for 3 of them, by up to 0.3 eV (16%). It moved their changes of work function, which depend strongly on the packing, by about 0.14 eV (12%) on average, and by up to 1.6 eV."], "members": [{"member": "bare AlN(10-10)", "note": "At 4.32 molecules per nm².", "rev-vdW-DF2": -3.81, "r²SCAN+rVV10": -3.99, "optB88-vdW": -4.24, "BEEF-vdW": -3.36}, {"member": "bare Cu₂O(111)", "note": "At 4.84 molecules per nm². The molecules have pulled 2 Cu a cell out of the face, so they may go on to etch it.", "rev-vdW-DF2": -2.51, "r²SCAN+rVV10": -2.65, "optB88-vdW": -2.92, "BEEF-vdW": -2.09}, {"member": "bare anatase TiO₂(101)", "note": "At 5.17 molecules per nm². Protons moved as it relaxed. In each cell the molecules have given 1 to the face, where by the equation they give 2. The values are of the relaxed structure.", "rev-vdW-DF2": -1.59, "r²SCAN+rVV10": -1.73, "optB88-vdW": -2.05, "BEEF-vdW": -0.9}, {"member": "bare monoclinic HfO₂(-111)", "note": "At 4.58 molecules per nm². Protons moved as it relaxed. In each cell the molecules have given 1 to the face, where by the equation they give 2. The values are of the relaxed structure.", "rev-vdW-DF2": -1.99, "r²SCAN+rVV10": -2.18, "optB88-vdW": -2.43, "BEEF-vdW": -1.23}, {"member": "bare monoclinic HfO₂(001)", "note": "At 3.79 molecules per nm².", "rev-vdW-DF2": -2.31, "r²SCAN+rVV10": -2.58, "optB88-vdW": -2.74, "BEEF-vdW": -1.59}, {"member": "bare monoclinic WO₃(001)", "note": "At 3.69 molecules per nm². Protons moved as it relaxed. In each cell the molecules have given none to the face, where by the equation they give 2. The values are of the relaxed structure.", "rev-vdW-DF2": -1.77, "r²SCAN+rVV10": -1.84, "optB88-vdW": -2.24, "BEEF-vdW": -1.26}, {"member": "bare monoclinic ZrO₂(-111)", "note": "At 4.51 molecules per nm². Protons moved as it relaxed. In each cell the molecules have given 1 to the face, where by the equation they give 2. The values are of the relaxed structure.", "rev-vdW-DF2": -1.94, "r²SCAN+rVV10": -2.1, "optB88-vdW": -2.38, "BEEF-vdW": -1.23}, {"member": "bare rutile SnO₂(110)", "note": "At 4.66 molecules per nm². The layer closes the slab's gap, so electrons pass between the molecules and the slab. These functionals' gaps are too small, so the change of work function may be far off: for a thiol on SnO₂ that transfer made about 1 eV (40%) of it.", "rev-vdW-DF2": -2.06, "r²SCAN+rVV10": -2.23, "optB88-vdW": -2.47, "BEEF-vdW": -1.43}, {"member": "bare rutile TiO₂(110)", "note": "At 3.49 molecules per nm². Protons moved as it relaxed. In each cell the molecules have given 1 to the face, where by the equation they give 2. The values are of the relaxed structure.", "rev-vdW-DF2": -1.63, "r²SCAN+rVV10": -1.8, "optB88-vdW": -2.1, "BEEF-vdW": -0.9}, {"member": "bare wurtzite ZnO(10-10)", "note": "At 4.47 molecules per nm².", "rev-vdW-DF2": -2.58, "r²SCAN+rVV10": -2.73, "optB88-vdW": -3.01, "BEEF-vdW": -2.2}, {"member": "bare α-Al₂O₃(0001)", "note": "At 5.11 molecules per nm².", "rev-vdW-DF2": -2.22, "r²SCAN+rVV10": -2.26, "optB88-vdW": -2.66, "BEEF-vdW": -1.85}], "agreement": {"margin": 0.1, "all methods": {"on_each_member's_sign": {"agree": 11, "disagree": 0}, "on_each_pair's_order": {"agree": 43, "disagree": 1, "too_close_to_tell": 11}}, "r²SCAN+rVV10 against rev-vdW-DF2": {"on_each_member's_sign": {"agree": 11, "disagree": 0}, "on_each_pair's_order": {"agree": 46, "disagree": 0, "too_close_to_tell": 9}, "mean_difference": -0.153, "mean_absolute_difference_as_percent_of_the_mean_size": 6.9, "mean_absolute_difference_in_changes_between_members_as_percent_of_their_mean_size": 10.1}, "optB88-vdW against rev-vdW-DF2": {"on_each_member's_sign": {"agree": 11, "disagree": 0}, "on_each_pair's_order": {"agree": 49, "disagree": 0, "too_close_to_tell": 6}, "mean_difference": -0.439, "mean_absolute_difference_as_percent_of_the_mean_size": 19.8, "mean_absolute_difference_in_changes_between_members_as_percent_of_their_mean_size": 3.6}, "BEEF-vdW against rev-vdW-DF2": {"on_each_member's_sign": {"agree": 11, "disagree": 0}, "on_each_pair's_order": {"agree": 48, "disagree": 0, "too_close_to_tell": 7}, "mean_difference": 0.579, "mean_absolute_difference_as_percent_of_the_mean_size": 26.1, "mean_absolute_difference_in_changes_between_members_as_percent_of_their_mean_size": 27.4}}}, {"quantity": "the change of work function, in eV", "methods_and_checks": ["Plane-wave PAW DFT in VASP 6.6.1, at 0 K with no vibrations. rev-vdW-DF2 relaxed the structures, and r²SCAN+rVV10, optB88-vdW and BEEF-vdW are single points on those. Each member's value is that of its density nearest to close packing, of up to three, leaving out any so crowded that a sparser layer is over 0.1 eV lower per molecule and lower even per area, and if possible any with an unbound molecule. Its note gives that density, which also moves its values. These calculations missed our marks against measured monolayers, as their changes of work function are off by 69 to 87%, mostly too negative, and their energies are unchecked. A second, harder search of 55 random layers found a packing over 0.1 eV lower for 3 of them, by up to 0.3 eV (16%). It moved their changes of work function, which depend strongly on the packing, by about 0.14 eV (12%) on average, and by up to 1.6 eV."], "members": [{"member": "bare AlN(10-10)", "note": "At 4.32 molecules per nm².", "rev-vdW-DF2": -0.47, "r²SCAN+rVV10": -0.42, "optB88-vdW": -0.46, "BEEF-vdW": -0.34}, {"member": "bare Cu₂O(111)", "note": "At 4.84 molecules per nm². The molecules have pulled 2 Cu a cell out of the face, so they may go on to etch it.", "rev-vdW-DF2": -1.55, "r²SCAN+rVV10": -1.57, "optB88-vdW": -1.55, "BEEF-vdW": -1.45}, {"member": "bare anatase TiO₂(101)", "note": "At 5.17 molecules per nm². Protons moved as it relaxed. In each cell the molecules have given 1 to the face, where by the equation they give 2. The values are of the relaxed structure.", "rev-vdW-DF2": -1.4, "r²SCAN+rVV10": -1.37, "optB88-vdW": -1.4, "BEEF-vdW": -1.36}, {"member": "bare monoclinic HfO₂(-111)", "note": "At 4.58 molecules per nm². Protons moved as it relaxed. In each cell the molecules have given 1 to the face, where by the equation they give 2. The values are of the relaxed structure.", "rev-vdW-DF2": -0.82, "r²SCAN+rVV10": -0.78, "optB88-vdW": -0.81, "BEEF-vdW": -0.75}, {"member": "bare monoclinic HfO₂(001)", "note": "At 3.79 molecules per nm².", "rev-vdW-DF2": -1.6, "r²SCAN+rVV10": -1.58, "optB88-vdW": -1.6, "BEEF-vdW": -1.54}, {"member": "bare monoclinic WO₃(001)", "note": "At 3.69 molecules per nm². Protons moved as it relaxed. In each cell the molecules have given none to the face, where by the equation they give 2. The values are of the relaxed structure.", "rev-vdW-DF2": -1.91, "r²SCAN+rVV10": -1.92, "optB88-vdW": -1.91, "BEEF-vdW": -1.9}, {"member": "bare monoclinic ZrO₂(-111)", "note": "At 4.51 molecules per nm². Protons moved as it relaxed. In each cell the molecules have given 1 to the face, where by the equation they give 2. The values are of the relaxed structure.", "rev-vdW-DF2": -0.67, "r²SCAN+rVV10": -0.61, "optB88-vdW": -0.66, "BEEF-vdW": -0.61}, {"member": "bare rutile SnO₂(110)", "note": "At 4.66 molecules per nm². The layer closes the slab's gap, so electrons pass between the molecules and the slab. These functionals' gaps are too small, so the change of work function may be far off: for a thiol on SnO₂ that transfer made about 1 eV (40%) of it.", "rev-vdW-DF2": -2.57, "r²SCAN+rVV10": -2.35, "optB88-vdW": -2.57, "BEEF-vdW": -2.41}, {"member": "bare rutile TiO₂(110)", "note": "At 3.49 molecules per nm². Protons moved as it relaxed. In each cell the molecules have given 1 to the face, where by the equation they give 2. The values are of the relaxed structure.", "rev-vdW-DF2": -1.22, "r²SCAN+rVV10": -1.21, "optB88-vdW": -1.22, "BEEF-vdW": -1.17}, {"member": "bare wurtzite ZnO(10-10)", "note": "At 4.47 molecules per nm².", "rev-vdW-DF2": -0.83, "r²SCAN+rVV10": -0.76, "optB88-vdW": -0.83, "BEEF-vdW": -0.71}, {"member": "bare α-Al₂O₃(0001)", "note": "At 5.11 molecules per nm².", "rev-vdW-DF2": 0.5, "r²SCAN+rVV10": 0.64, "optB88-vdW": 0.53, "BEEF-vdW": 0.63}], "agreement": {"margin": 0.3, "all methods": {"on_each_member's_sign": {"agree": 11, "disagree": 0}, "on_each_pair's_order": {"agree": 46, "disagree": 0, "too_close_to_tell": 9}}, "r²SCAN+rVV10 against rev-vdW-DF2": {"on_each_member's_sign": {"agree": 11, "disagree": 0}, "on_each_pair's_order": {"agree": 47, "disagree": 0, "too_close_to_tell": 8}, "mean_difference": 0.0555, "mean_absolute_difference_as_percent_of_the_mean_size": 4.9, "mean_absolute_difference_in_changes_between_members_as_percent_of_their_mean_size": 8.0}, "optB88-vdW against rev-vdW-DF2": {"on_each_member's_sign": {"agree": 11, "disagree": 0}, "on_each_pair's_order": {"agree": 47, "disagree": 0, "too_close_to_tell": 8}, "mean_difference": 0.00545, "mean_absolute_difference_as_percent_of_the_mean_size": 0.4, "mean_absolute_difference_in_changes_between_members_as_percent_of_their_mean_size": 0.9}, "BEEF-vdW against rev-vdW-DF2": {"on_each_member's_sign": {"agree": 11, "disagree": 0}, "on_each_pair's_order": {"agree": 46, "disagree": 0, "too_close_to_tell": 9}, "mean_difference": 0.0845, "mean_absolute_difference_as_percent_of_the_mean_size": 6.9, "mean_absolute_difference_in_changes_between_members_as_percent_of_their_mean_size": 5.8}}}]}